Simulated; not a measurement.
{"formula": "Fr2AlTe3O12", "space_group": "R-3m", "property": "band gap", "method": {"name": "HSE06, without phonons or spin–orbit coupling", "program": "dft", "known_error": "We have no test on such magnets, and in our tests on 44 magnetic insulators of 3d metals HSE06 missed the measured gap by 0.7 eV on average."}, "notes": ["The least direct gap is taken within one spin.", "HSE06's band edges were sought on its k-mesh, at points where the ground state's bands lie at or near their edges, and where its own levels pointed to a narrower gap. So a place that symmetry doesn't fix is usually taken from those bands, and is only rough.", "HSE06 with spin–orbit coupling isn't set up here for magnets.", "Spin–orbit coupling, which is left out, may change this gap.", "Coordinates of k are in the reciprocal axes of the conventional cell.", "The remaining notes are on the crystal's structure and ground state.", "Nearly all the compounds of Fr from which the hull is built are copies of like elements' compounds, so a missing competing phase is likelier than usual.", "Without a U, r²SCAN can turn an insulating oxide or halide with moments into a metal.", "r²SCAN can give a metal moments that are too large, or that the real one lacks, and can choose the wrong order."], "values": {"band_gap_eV": 0.31, "gap_type": "indirect", "valence_top_at": "near k = (0, 0.25, 1.25)", "conduction_bottom_at": "near k = (0.13, 0.12, 0)", "least_direct_gap_eV": 0.51, "least_direct_gap_at": "zone-boundary point k = (0, 0.5, 1)", "band_gap_with_spin_orbit_eV": null, "sizes_of_the_largest_moments_within_atomic_spheres_μB": {"O": 0.15}}, "structure": {"cell": {"a": 7.24, "c": 17.149}, "sites": [["Fr", "6c", 0, 0, 0.3714], ["Al", "3a", 0, 0, 0], ["Te", "9d", 0.5, 0, 0.5], ["O", "18h", 0.1262, 0.8738, 0.9384], ["O", "18h", 0.1298, 0.8702, 0.1929]], "relaxed_in": "r²SCAN", "starting_structure": "a guess, made by putting other elements into another crystal's structure, with its cell estimated from like compounds, by learned potentials and a fit to DFT's volumes"}, "ground_state": {"method": "r²SCAN", "program": "dft", "energy_above_hull_meV_per_atom": 16, "band_gap_eV": 0.0, "band_gap_with_spin_orbit_eV": 0.0, "magnetic_order": "ferromagnetic"}, "notes_on_the_results": {"notes": ["Both edges belong to the minority spin.", "The remaining notes are on the crystal's structure and ground state.", "The ground state's Fermi level lies about 0.2 eV below a gap of about 1.7 eV, with 1 hole between them for every 18 atoms."]}, "run_times": {"this_property": ["HSE06 single point with band energies, 2 runs (18 atoms, 50 k-points, spin-polarised): 36 s (bands at 7 k-points) and 36 s (bands at 6 k-points) on 32 vCPUs (AMD EPYC)."]}}